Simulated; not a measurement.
{"property": "how strain changes a point defect's energies", "host": "orthorhombic Si2N2O", "formula": "Si2N2O", "defect": "Sc on a site of Si", "symbol": "Sc_Si", "method": "Plane-wave PAW DFT, in a supercell of 160 sites with one k-point away from Γ, Gaussian smearing of 0.01 eV and no symmetry, at 0 K and without vibrations, dispersion or spin–orbit coupling. Each charge starts from its own lowest site, structure and spin, which a search of many sites, rebonded shapes and random moves had found in r²SCAN and HSE06, without strain. HSE06 relaxed the atoms to 0.005 eV/Å without strain, and to 0.01 at each strain of the series. DD-r²SCAN and r²SCAN each moved the atoms again, without strain. Each method has its own lattice and elastic constants, and its cutoff's middle is 510 eV in HSE06, 570 eV in DD-r²SCAN and 570 eV in r²SCAN. DD-r²SCAN is a dielectric-dependent global hybrid on r²SCAN, whose 31.1% of exact exchange is the inverse of r²SCAN's optical permittivity. Each relaxed cell was searched for lower electronic states, with an open shell's net spin held. A strained one starts from the unstrained structure and magnetic order, so another form may come lower under strain. Dipoles come from the stress less the perfect supercell's, averaged over the defect's own symmetry. Charged formation energies have Kumagai and Oba's correction, with r²SCAN's static permittivity and its slope in the strain. Their dipoles take the band edge's own slope, in place of the program's estimated offset.", "known_error": "Against measurements, and as a share of their mean size, HSE06 missed the volumes of 12 dopants in Si, Ge, GaAs and diamond by 20% on average, the pressure shifts of 16 levels in Si, Ge, GaAs and InP by 19%, and the traceless dipoles of 6 defects in Si and diamond by 26%, with every clear sign right. Most of those levels' shifts are largely the band's own. No other host was checked, and so no oxide or nitride.", "definitions": "Strain and stress are positive in tension. The conventional cell's a lies along x and its b in the plane of x and y, and tensors are listed as xx, yy, zz, yz, xz and xy. The elastic dipole is minus the formation energy's slope in the strain, with the atoms' chemical potentials fixed. The relaxation volume is that energy's slope in the pressure, where 1 Å³ is 6.24 meV/GPa. It's the crystal's change of volume at a fixed number of sites. An atom's listed neighbours are only its nearest, and may leave out bonds that are over about a tenth longer. A charged defect's values depend on where its electrons go, and have the Fermi level tied to the valence band's top unless they name the conduction band. Where a strain splits either edge, dipoles and slopes take its mean, while the series takes the highest valence state and the lowest conduction one. Under biaxial strain the crystal is a film on the named plane with a free face, and under uniaxial stress a bar along the named direction with free sides, both by linear elasticity. The values hold only for the printed form and its copies under the host's symmetry. Any form on an unlike site or along an unlike bond wasn't strained, though it can lie close in energy and have slopes of the other sign.", "notes": ["All the methods share a supercell and k-point that needn't have the host's symmetry. Where an unpaired electron has nearly equal orbitals to choose from, that can pick one or turn the dipole."], "host_crystal": {"space_group": "Cmc2_1", "a_b_c_Å": {"HSE06": [8.887, 5.506, 4.857], "DD-r²SCAN": [8.832, 5.474, 4.829], "r²SCAN": [8.885, 5.501, 4.856]}, "volume_per_atom_Å3": {"HSE06": 11.88, "DD-r²SCAN": 11.67, "r²SCAN": 11.87}, "bulk_modulus_GPa": {"HSE06": 143, "DD-r²SCAN": 147, "r²SCAN": 134}, "elastic_constants_in_HSE06_GPa": {"C11": 337, "C12": 91, "C13": 59, "C22": 260, "C23": 39, "C33": 337, "C44": 143, "C55": 64, "C66": 80}, "band_gap_eV": {"HSE06": 6.59, "DD-r²SCAN": 8.2, "r²SCAN": 5.63}, "gap_under_pressure_meV_per_GPa": {"HSE06": 57.8, "DD-r²SCAN": 63.2, "r²SCAN": 66.4}, "dipole_to_add_per_unit_charge_for_the_conduction_band_in_HSE06_eV": [11.1, 5.8, 9.1, 0.0, 0.0, 0.0]}, "states": [{"charge": 1, "net_spin_μB": 2, "structure_in_HSE06": {"point_group_within_0.04_Å": "1", "in_words": "One Sc has 1 O at 1.84 Å and 3 N at 1.97 to 2.17 Å, and lies 0.40 Å from a site of Si, which in the perfect crystal has 4 neighbours at a mean 1.70 Å. The host's other largest moves are O by 0.52 Å, N by 0.35 Å, N by 0.33 Å and N by 0.31 Å. The largest moments, in μB, are 0.69 on N and 0.64 on N.", "nearest_atoms_Å": ["Sc 0.00 0.00 0.00", "O 1.75 0.21 -0.55", "N -1.41 1.03 -0.91", "N -0.76 -0.58 1.85", "N -0.62 -1.90 -0.83", "N 4.21 0.89 -0.80"]}, "Bader_charges_and_volumes_in_HSE06": "Sc +2.05 e and 9.7 Å³; the perfect host's N -2.39 e and 17.4 Å³; the perfect host's O -1.69 e and 17.7 Å³; the perfect host's Si +3.24 e and 3.0 Å³", "elastic_dipole_eV": {"HSE06": [13.7, 4.9, 10.3, -5.0, -0.9, -0.3], "DD-r²SCAN": [13.5, 4.4, 10.1, -5.6, -1.1, -0.7], "r²SCAN": [14.6, 5.5, 10.9, -4.2, -1.4, -1.2]}, "relaxation_volume_Å3": {"HSE06": 10.0, "DD-r²SCAN": 9.4, "r²SCAN": 11.5}, "relaxation_volume_with_the_Fermi_level_at_the_conduction_band_Å3": {"HSE06": 19.3, "DD-r²SCAN": 19.5, "r²SCAN": 22.1}, "slopes_of_the_formation_energy": {"meV_per_%_of_biaxial_strain": {"(0 0 1)": {"HSE06": -156, "DD-r²SCAN": -152, "r²SCAN": -174}}, "meV_per_%_of_strain_under_uniaxial_stress": {"[1 0 0]": {"HSE06": -107, "DD-r²SCAN": -108, "r²SCAN": -116}}}}, {"charge": 0, "net_spin_μB": 1, "structure_in_HSE06": {"point_group_within_0.04_Å": "1", "in_words": "One Sc has 1 O at 1.87 Å, 2 N at 1.98 to 1.99 Å and 1 N at 2.19 Å, and lies 0.40 Å from a site of Si, which in the perfect crystal has 4 neighbours at a mean 1.70 Å. The host's other largest moves are O by 0.50 Å, N by 0.34 Å, N by 0.34 Å and O by 0.30 Å. The largest moments, in μB, are 0.69 on N.", "nearest_atoms_Å": ["Sc 0.00 0.00 0.00", "O 1.75 0.17 -0.62", "N -0.60 -0.52 1.81", "N -1.40 1.03 -0.97", "N -0.60 -1.91 -0.89", "O -3.14 2.97 -0.20", "N 4.22 0.89 -0.85"]}, "Bader_charges_and_volumes_in_HSE06": "Sc +2.04 e and 9.6 Å³", "elastic_dipole_eV": {"HSE06": [16.5, 6.7, 12.2, -4.9, -0.7, -2.5], "DD-r²SCAN": [17.0, 6.4, 12.4, -5.5, -0.9, -2.9], "r²SCAN": [16.6, 6.5, 12.0, -3.8, -1.4, -1.4]}, "relaxation_volume_Å3": {"HSE06": 12.4, "DD-r²SCAN": 12.1, "r²SCAN": 13.1}, "slopes_of_the_formation_energy": {"meV_per_%_of_biaxial_strain": {"(0 0 1)": {"HSE06": -197, "DD-r²SCAN": -201, "r²SCAN": -202}}, "meV_per_%_of_strain_under_uniaxial_stress": {"[1 0 0]": {"HSE06": -127, "DD-r²SCAN": -133, "r²SCAN": -132}}}}, {"charge": -1, "net_spin_μB": 0, "structure_in_HSE06": {"point_group_within_0.1_Å": "1", "in_words": "One Sc has 1 O at 1.89 Å and 3 N at 2.00 to 2.03 Å, and lies 0.21 Å from a site of Si, which in the perfect crystal has 4 neighbours at a mean 1.70 Å. The host's other largest moves are O by 0.51 Å, N by 0.34 Å and N by 0.34 Å.", "nearest_atoms_Å": ["Sc 0.00 0.00 0.00", "O 1.78 0.46 -0.45", "N -0.53 -0.32 1.90", "N -1.35 1.23 -0.85", "N -0.48 -1.80 -0.80", "N 4.27 1.07 -0.75"]}, "Bader_charges_and_volumes_in_HSE06": "Sc +2.02 e and 9.3 Å³", "elastic_dipole_eV": {"HSE06": [19.0, 9.7, 13.2, -3.0, -1.5, -0.3], "DD-r²SCAN": [19.9, 9.8, 13.5, -3.2, -1.6, -0.3], "r²SCAN": [18.4, 9.4, 13.1, -3.0, -1.5, -0.3]}, "relaxation_volume_Å3": {"HSE06": 14.8, "DD-r²SCAN": 14.9, "r²SCAN": 15.5}, "relaxation_volume_with_the_Fermi_level_at_the_conduction_band_Å3": {"HSE06": 5.5, "DD-r²SCAN": 4.7, "r²SCAN": 4.8}, "slopes_of_the_formation_energy": {"meV_per_%_of_biaxial_strain": {"(0 0 1)": {"HSE06": -248, "DD-r²SCAN": -261, "r²SCAN": -246}}, "meV_per_%_of_strain_under_uniaxial_stress": {"[1 0 0]": {"HSE06": -139, "DD-r²SCAN": -149, "r²SCAN": -140}}}}], "levels": [{"transition": "(+1/0)", "notes": ["In r²SCAN it lies outside the gap."], "above_the_valence_band_eV": {"HSE06": 0.08, "DD-r²SCAN": 0.96, "r²SCAN": -0.23}, "growth_of_its_distance_from_the_valence_band_meV_per_GPa": {"HSE06": 15, "DD-r²SCAN": 17, "r²SCAN": 10}, "growth_of_its_distance_from_the_conduction_band_meV_per_GPa": {"HSE06": 43, "DD-r²SCAN": 46, "r²SCAN": 57}}, {"transition": "(0/-1)", "above_the_valence_band_eV": {"HSE06": 0.83, "DD-r²SCAN": 1.77, "r²SCAN": 0.33}, "growth_of_its_distance_from_the_valence_band_meV_per_GPa": {"HSE06": 15, "DD-r²SCAN": 17, "r²SCAN": 15}, "growth_of_its_distance_from_the_conduction_band_meV_per_GPa": {"HSE06": 43, "DD-r²SCAN": 46, "r²SCAN": 51}}], "agreement_of_the_methods": "Each of the defect's volumes and slopes has 3 methods. Of the 15 that aren't close to zero, they agree on every sign, and their range is a median 12% of the largest size. They agree on the order of the charges' volumes.", "series_in_HSE06": {"hydrostatic_pressure": {"volume_change_%": [-1.5, 0.0, 1.5], "pressure_GPa": [2.08, 0.0, -2.21], "band_gap_eV": [6.716, 6.587, 6.467], "charge_+1": {"change_in_formation_energy_meV": [120, 0, -151], "the_same_at_the_conduction_band_meV": [249, 0, -271], "mean_distance_from_Sc_to_its_1_nearest_O_Å": [1.843, 1.843, 1.842]}, "charge_0": {"change_in_formation_energy_meV": [156, 0, -177], "mean_distance_from_Sc_to_its_1_nearest_O_Å": [1.868, 1.868, 1.867]}, "charge_-1": {"change_in_formation_energy_meV": [194, 0, -206], "mean_distance_from_Sc_to_its_1_nearest_O_Å": [1.894, 1.894, 1.894]}, "(+1/0)_above_the_valence_band_eV": [0.112, 0.076, 0.05], "(0/-1)_above_the_valence_band_eV": [0.869, 0.831, 0.801]}, "biaxial_strain_on_(0 0 1)": {"strain_%": [-2.0, -1.0, 0.0, 1.0, 2.0], "stress_GPa": [-6.86, -3.59, 0.0, 3.87, 7.85], "volume_change_per_unit_strain": 1.71, "band_gap_eV": [6.892, 6.735, 6.587, 6.447, 6.306], "rise_of_the_valence_top_beyond_its_mean_slope_meV": [-27, -7, 0, -6, -22], "charge_+1": {"change_in_formation_energy_meV": [184, 123, 0, -191, -448], "the_same_at_the_conduction_band_meV": [489, 270, 0, -331, -729], "mean_distance_from_Sc_to_its_1_nearest_O_Å": [1.839, 1.841, 1.843, 1.845, 1.847]}, "charge_0": {"change_in_formation_energy_meV": [303, 173, 0, -222, -491], "mean_distance_from_Sc_to_its_1_nearest_O_Å": [1.862, 1.865, 1.868, 1.871, 1.875]}, "charge_-1": {"change_in_formation_energy_meV": [451, 236, 0, -265, -561], "mean_distance_from_Sc_to_its_1_nearest_O_Å": [1.889, 1.892, 1.894, 1.897, 1.9]}, "(+1/0)_above_the_valence_band_eV": [0.195, 0.126, 0.076, 0.045, 0.033], "(0/-1)_above_the_valence_band_eV": [0.979, 0.894, 0.831, 0.788, 0.761]}, "uniaxial_stress_along_[1 0 0]": {"strain_%": [-1.0, 0.0, 1.0], "stress_GPa": [-2.97, 0.0, 3.0], "volume_change_per_unit_strain": 0.53, "band_gap_eV": [6.659, 6.587, 6.501], "charge_+1": {"change_in_formation_energy_meV": [98, 0, -115], "the_same_at_the_conduction_band_meV": [170, 0, -201], "mean_distance_from_Sc_to_its_1_nearest_O_Å": [1.84, 1.843, 1.847]}, "charge_0": {"change_in_formation_energy_meV": [120, 0, -133], "mean_distance_from_Sc_to_its_1_nearest_O_Å": [1.864, 1.868, 1.872]}, "charge_-1": {"change_in_formation_energy_meV": [133, 0, -146], "mean_distance_from_Sc_to_its_1_nearest_O_Å": [1.89, 1.894, 1.899]}, "(+1/0)_above_the_valence_band_eV": [0.097, 0.076, 0.058], "(0/-1)_above_the_valence_band_eV": [0.844, 0.831, 0.818]}}, "run_times": ["HSE06 relaxation and search for lower states of the perfect supercell, in the DFT code (160 atoms): 24 s on one H200.", "HSE06 relaxation and search for lower states, in the DFT code, 3 runs (160 atoms): 25 to 51 s each on one H100.", "HSE06 relaxations and searches for lower states under strain of the perfect supercell, in the DFT code, 3 runs (160 atoms): 44 to 80 s each on one H200.", "HSE06 relaxations and searches for lower states under strain, in the DFT code, 3 runs (160 atoms): 164 to 186 s each on one H100.", "DD-r²SCAN relaxation and search for lower states of the perfect supercell, in the DFT code (160 atoms): 47 s on one H200.", "DD-r²SCAN relaxation and search for lower states, in the DFT code, 3 runs (160 atoms): 37 to 56 s each on one H100.", "r²SCAN relaxation and search for lower states of the perfect supercell, in the DFT code (160 atoms): 101 s on 8 vCPUs (AMD EPYC).", "r²SCAN relaxation and search for lower states, in the DFT code, 3 runs (160 atoms): 305 to 589 s each on 8 vCPUs (AMD EPYC, Intel Xeon)."]}